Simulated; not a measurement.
{"material": "I4mm Pb₂ZrTiO₆(100) [perovskite (110)] on Pnma LaLuO₃(100)", "family": "junctions of semiconductors and insulators", "design": {"substrate": "LaLuO3", "film": "Pb2ZrTiO6", "fit": 1}, "method": "One abrupt interface between two stoichiometric slabs in vacuum, at 0 K, with the film strained to the substrate. Indices are on the axes of each space group's standard setting. Each crystal was relaxed beforehand in r²SCAN+rVV10 in VASP. The learned potential PET-MAD ranked its faces and endings, and with D3 chose the arrangement, and but for magnetic metals and some other magnets set the film's thinning and inner displacements and each slab's far face, which DFT holds as they are. r²SCAN+rVV10 in our DFT code (PAW, 480 eV, dipole correction) relaxed up to 6 Å on each side of the interface, and the same atoms of each slab alone, for up to three pairs of endings. The values are those of the pair with the highest work of separation less the cost of its two cuts, which is the potential's less what the bare slabs gain in DFT. That pair's bare film is then compared, by its shape, with a table, made once beforehand, of the substrates that this library's calculations relaxed for the same cut of its face. Here the most like of them lies clearly above the lowest in a cell that tiles this one, of those with no more paired anions. So the film is also started from that lowest slab, strained to fit, and relaxed and run in the same way as the search's. It ends 0.27 J/m² lower, so the work of separation, the film's bare levels and the dipole are that film's. The field that carries the film's band edges to the interface in the joined cell is still fitted with the search's own film. Band edges are those of the unstrained bulk crystals in HSE06, plus any spin–orbit shift, lined up by the atoms' potentials in each slab's middle, and followed to the interface along any field there. The spin–orbit shifts of Pb₂ZrTiO₆ are HSE06's own, on that build. They're how far the whole zone's edges move, against the mean potential, when the coupling is turned on. The spin–orbit shifts of LaLuO₃ are from r²SCAN in VASP.", "check_against_measurements": {"summary": "The valence offsets were compared with published measurements on 103 pairs, whatever face was measured, and the conduction offsets on 40, many of them derived from measured gaps. They were 0.91 and 0.93 eV off (root mean square). Half of the valence offsets were within 0.38 eV, but 19 missed by over 1 eV, and the worst by 3.9 eV. Sorted afterwards, those with a face that is said to be made neutral by a partly filled plane, or with a warning of a field, did no better than predicting no change, and those with a gap of over 6 eV were about 1.2 eV off. The work and the dipole are unchecked. About a fifth of the library was added after this comparison: most of its magnets, ordered alloys and semimetals, every crystal of over 24 atoms, and those with Pr, Nd or a noble gas.", "properties": {"valence offset": {"bar": "missed, with a mean error in a change of 0.92 eV, against a bar of 0.35 and 1.76 for predicting no change", "least_change_taken_as_resolved": "0.95 eV"}, "conduction offset": {"bar": "missed, with a mean error in a change of 0.70 eV, against a bar of 0.35 and 1.42 for predicting no change", "least_change_taken_as_resolved": "0.95 eV"}}}, "known_limit": "Where our DFT code holds a lanthanide's 4f shell in the core, it uses pslibrary's PAW files with an added f projector. That projector was set by agreement with VASP, so a repeat in VASP isn't wholly independent. Our DFT code often warns that a k-mesh, which is shifted off Γ, lacks the crystal's symmetry. For 107 bulk crystals with that warning, the HSE06 gaps were within 0.1 eV of VASP's. Its effect on the slabs is untested.", "warnings": ["The 4f electrons of Lu are held in the core, as for a trivalent atom, by pslibrary's PAW files with an added f projector that was set by agreement with VASP.", "Pb₂ZrTiO₆ is a small ordered cell, which stands for a crystal whose mixed atoms are usually disordered. Its gap and band edges may differ from a random one's by a few tenths of an eV.", "Nothing tests how far the two crystals would react in time, or whether this interface could be grown. Other faces, endings or oxygen contents can give very different values."], "caution": "Some of these results are doubtful; see the notes after them.", "substrate": {"formula": "LaLuO3", "space_group": "Pnma", "lattice_lengths_A": [5.956, 8.295, 5.778], "face": "(100)", "cells_in_the_ending": 1, "outer_planes_before_relaxing": "O₂, LaLu₂O at 1.0 Å, LaO at 1.5 Å, O₂ at 2.3 Å", "on_the_relaxed_bare_face": "each element's outermost atom lies at a depth of 0.0 Å for O, 0.7 Å for La and 0.9 Å for Lu", "hse06_gap_eV": 6.49, "r2scan_rvv10_gap_without_spin_orbit_coupling_eV": 5.11, "spin_orbit_coupling_included": true, "bare_ionisation_energy_eV": 6.59, "bare_electron_affinity_eV": 0.11}, "film": {"formula": "Pb2ZrTiO6", "space_group": "I4mm", "lattice_lengths_A": [5.683, 5.683, 8.287], "face": "(100)", "cells_in_the_ending": 1, "outer_planes_before_relaxing": "O₂, Pb₂ZrTiO₂ at 1.5 Å, O₄ at 2.9 Å (the cut goes through a plane of O₄, and leaves it partly filled, with O₂)", "on_the_relaxed_bare_face": "each element's outermost atom lies at a depth of 0.0 Å for Pb, 0.4 Å for O, 1.8 Å for Zr and 2.3 Å for Ti", "note": "The lattice lengths are the unstrained crystal's, and the bare levels the strained film's.", "hse06_gap_eV": 3.11, "r2scan_rvv10_gap_without_spin_orbit_coupling_eV": 2.58, "spin_orbit_coupling_included": true, "bare_ionisation_energy_eV": 5.51, "bare_electron_affinity_eV": 2.4}, "fit": "1 cell of Pb₂ZrTiO₆(100) on 1 of LaLuO₃(100), with [010] along [001], in 47.9 Å² and 140 atoms; the film is strained by +1.7% and +0.1% in the plane and −0.4% along its normal", "values": {"valence_offset_eV": 0.67, "conduction_offset_eV": -2.71, "work_of_separation_J_per_m2": 2.53, "shortest_distance_across_A": 1.98, "interface_dipole_eV": -0.41, "alignment": "straddling (type I), with the lower conduction edge in Pb₂ZrTiO₆ and the higher valence edge in Pb₂ZrTiO₆"}, "standard_errors": {}, "definitions": {"valence_offset_eV": "The film's valence edge less the substrate's.", "conduction_offset_eV": "The film's conduction edge less the substrate's.", "work_of_separation_J_per_m2": "The energy to part the interface into two relaxed slabs, with the film still strained.", "shortest_distance_across_A": "The shortest distance between an atom of the substrate and one of the film.", "interface_dipole_eV": "How far joining raises the film's levels against the substrate's, from where a common vacuum level puts them."}, "search": ["the learned potential PET-MAD, with D3's dispersion, relaxed 32 placings, and has a work of separation of 2.79 J/m² for this one, against its own bare slabs", "LaLuO₃ ends, before relaxing and in one cell of its face, in O₂, LaLu₂O at 1.0 Å, LaO at 1.5 Å, O₂ at 2.3 Å", "Pb₂ZrTiO₆ ends, before relaxing and in one cell of its face, in O₂, Pb₂ZrTiO₂ at 1.5 Å, O₄ at 2.9 Å (the cut goes through a plane of O₄, and leaves it partly filled, with O₂)", "Pb₂ZrTiO₆'s indices are on its ordered cell's axes, and its (100) is the (110) face of its parent perovskite"], "other_endings": [], "bonding": "shortest distance across 1.98 Å (Ti–O, the film's atom first); contacts within 1.17 times their covalent radii and 0.7 Å of both atoms' shortest: Ti–O 2.1 per nm² at 1.98 Å, Zr–O 2.1 per nm² at 2.05 Å, O–Lu 4.2 per nm² at 2.16–2.21 Å, O–La 10.4 per nm² at 2.52–2.92 Å", "structure": {"cell_A": [[5.778, 0.0, 0.0], [0.0, 8.295, 0.0], [0.0, 0.0, 53.76]], "symbols": "O O La O Lu Lu O La O O O O La O Lu Lu O La O O O O La O Lu Lu O La O O O O La O Lu Lu O La O O O O La O Lu Lu O La O O O O La O Lu Lu O La O O O O La O Lu Lu O La O O O O Pb Pb Zr Ti O O O O O O Pb Pb Zr Ti O O O O O O Pb Pb Zr Ti O O O O O O Pb Pb Zr Ti O O O O O O Pb Pb Zr Ti O O O O O O Pb Pb Zr Ti O O O O O O Pb Pb Zr Ti O O O O", "substrate_atoms": 70, "positions_from_the_learned_potential_A": [[3.69, 4.01, 7.06], [3.69, 0.13, 7.06], [2.97, 6.22, 7.7], [0.62, 2.07, 7.6], [5.63, 0.1, 7.96], [5.63, 4.05, 7.95], [5.24, 6.22, 8.11], [2.86, 2.08, 8.06], [1.67, 4.7, 9.1], [1.67, 7.74, 9.09], [4.71, 3.67, 9.78], [4.71, 0.48, 9.78], [0.13, 6.22, 10.55], [2.21, 2.07, 10.56], [2.87, 0.0, 10.86], [2.87, 4.14, 10.86], [3.55, 6.22, 11.12], [5.71, 2.07, 11.22], [1.13, 4.66, 12.07], [1.13, 7.78, 12.07], [4.02, 3.64, 12.7], [4.02, 0.51, 12.7], [2.81, 6.22, 13.58], [0.67, 2.07, 13.59], [0.0, 0.0, 13.87], [0.0, 4.15, 13.87], [5.1, 6.22, 14.15], [2.97, 2.07, 14.16], [1.76, 4.66, 15.05], [1.76, 7.78, 15.05], [4.65, 3.64, 15.67], [4.65, 0.51, 15.67], [0.08, 6.22, 16.56], [2.22, 2.07, 16.57], [2.89, 0.0, 16.85], [2.89, 4.15, 16.85], [3.56, 6.22, 17.13], [5.7, 2.07, 17.14], [1.13, 4.66, 18.02], [1.13, 7.78, 18.02], [4.02, 3.64, 18.65], [4.02, 0.51, 18.65], [2.81, 6.22, 19.54], [0.67, 2.07, 19.55], [0.0, 0.0, 19.83], [0.0, 4.15, 19.83], [5.1, 6.22, 20.11], [2.97, 2.07, 20.12], [1.76, 4.66, 21.0], [1.76, 7.78, 21.0], [4.63, 3.63, 21.6], [4.64, 0.52, 21.61], [0.08, 6.22, 22.55], [2.21, 2.06, 22.51], [2.9, 8.28, 22.8], [2.89, 4.15, 22.81], [3.58, 6.21, 23.14], [5.68, 2.1, 23.09], [1.12, 4.64, 23.96], [1.2, 7.72, 24.04], [4.07, 3.57, 24.52], [4.07, 0.53, 24.55], [2.84, 6.24, 25.6], [0.64, 2.06, 25.46], [5.77, 8.29, 25.75], [5.77, 4.15, 25.76], [5.12, 6.21, 25.93], [2.94, 2.06, 26.01], [1.85, 4.32, 26.87], [4.44, 0.24, 27.47], [1.1, 4.09, 46.68], [4.25, 0.03, 46.7], [0.12, 2.26, 45.72], [5.49, 6.51, 45.94], [2.66, 4.24, 45.53], [3.01, 0.11, 45.45], [3.11, 6.2, 45.57], [2.61, 1.97, 45.47], [4.05, 8.27, 43.97], [1.17, 8.01, 44.59], [1.59, 4.18, 43.92], [4.58, 3.93, 44.36], [3.02, 6.44, 42.66], [2.71, 2.33, 42.73], [0.06, 0.04, 42.86], [5.7, 4.23, 42.87], [0.22, 2.0, 42.91], [5.6, 6.06, 42.8], [1.42, 3.93, 41.42], [4.4, 3.93, 41.42], [4.31, 8.08, 41.34], [1.51, 8.08, 41.34], [0.03, 2.42, 39.96], [0.02, 6.55, 39.96], [2.91, 4.24, 39.96], [2.91, 0.09, 39.96], [2.91, 6.17, 39.97], [2.91, 1.88, 39.97], [4.31, 8.08, 38.59], [1.51, 8.08, 38.59], [1.42, 3.93, 38.51], [4.4, 3.93, 38.51], [2.91, 6.56, 37.13], [2.91, 2.4, 37.13], [0.02, 0.09, 37.13], [0.02, 4.24, 37.13], [0.02, 2.02, 37.14], [0.02, 6.03, 37.14], [1.42, 3.93, 35.76], [4.4, 3.93, 35.76], [4.31, 8.08, 35.68], [1.51, 8.08, 35.68], [0.03, 2.42, 34.3], [0.02, 6.55, 34.3], [2.91, 4.24, 34.3], [2.91, 0.09, 34.3], [2.91, 6.17, 34.31], [2.91, 1.88, 34.31], [4.31, 8.08, 32.93], [1.51, 8.08, 32.93], [1.45, 3.95, 32.81], [4.44, 3.93, 32.89], [2.91, 6.56, 31.53], [2.71, 2.38, 31.5], [0.01, 0.04, 31.46], [5.73, 4.26, 31.47], [0.14, 2.01, 31.45], [5.72, 6.06, 31.49], [1.37, 4.05, 30.04], [4.34, 3.92, 30.16], [4.25, 8.13, 30.08], [1.48, 8.04, 29.98], [5.66, 2.22, 28.86], [5.51, 6.54, 28.55], [2.88, 4.24, 28.65], [2.84, 0.06, 28.6], [3.18, 6.21, 28.49], [2.64, 1.92, 28.59], [1.8, 8.06, 27.02], [4.45, 3.62, 27.41]], "relaxed_positions_A": [[3.69, 4.01, 7.06], [3.69, 0.13, 7.06], [2.97, 6.22, 7.7], [0.62, 2.07, 7.6], [5.63, 0.1, 7.96], [5.63, 4.05, 7.95], [5.24, 6.22, 8.11], [2.86, 2.08, 8.06], [1.67, 4.7, 9.1], [1.67, 7.74, 9.09], [4.71, 3.67, 9.78], [4.71, 0.48, 9.78], [0.13, 6.22, 10.55], [2.21, 2.07, 10.56], [2.87, 0.0, 10.86], [2.87, 4.14, 10.86], [3.55, 6.22, 11.12], [5.71, 2.07, 11.22], [1.13, 4.66, 12.07], [1.13, 7.78, 12.07], [4.02, 3.64, 12.7], [4.02, 0.51, 12.7], [2.81, 6.22, 13.58], [0.67, 2.07, 13.59], [0.0, 0.0, 13.87], [0.0, 4.15, 13.87], [5.1, 6.22, 14.15], [2.97, 2.07, 14.16], [1.76, 4.66, 15.05], [1.76, 7.78, 15.05], [4.65, 3.64, 15.67], [4.65, 0.51, 15.67], [0.08, 6.22, 16.56], [2.22, 2.07, 16.57], [2.89, 0.0, 16.85], [2.89, 4.15, 16.85], [3.56, 6.22, 17.13], [5.7, 2.07, 17.14], [1.13, 4.66, 18.02], [1.13, 7.78, 18.02], [4.02, 3.64, 18.65], [4.02, 0.51, 18.65], [2.81, 6.22, 19.54], [0.67, 2.07, 19.55], [0.0, 0.0, 19.83], [0.0, 4.15, 19.83], [5.1, 6.22, 20.11], [2.97, 2.07, 20.12], [1.76, 4.66, 21.0], [1.76, 7.78, 21.0], [4.64, 3.65, 21.61], [4.65, 0.5, 21.62], [0.08, 6.22, 22.54], [2.23, 2.07, 22.55], [2.9, 8.28, 22.8], [2.89, 4.16, 22.8], [3.57, 6.22, 23.14], [5.68, 2.09, 23.07], [1.14, 4.65, 23.97], [1.2, 7.74, 24.04], [4.07, 3.6, 24.53], [4.07, 0.51, 24.55], [2.84, 6.24, 25.58], [0.62, 2.06, 25.48], [5.78, 8.29, 25.75], [5.77, 4.15, 25.75], [5.15, 6.21, 25.95], [2.94, 2.07, 25.98], [1.84, 4.33, 26.86], [4.46, 0.26, 27.47], [1.1, 4.09, 46.67], [4.25, 0.04, 46.69], [0.11, 2.27, 45.7], [5.48, 6.51, 45.93], [2.65, 4.25, 45.52], [3.01, 0.11, 45.43], [3.11, 6.21, 45.56], [2.6, 1.98, 45.46], [4.05, 8.28, 43.95], [1.17, 8.02, 44.57], [1.59, 4.19, 43.9], [4.58, 3.93, 44.35], [3.01, 6.45, 42.64], [2.71, 2.33, 42.71], [0.05, 0.04, 42.85], [5.7, 4.23, 42.86], [0.22, 2.01, 42.9], [5.59, 6.06, 42.79], [1.42, 3.94, 41.4], [4.39, 3.93, 41.4], [4.3, 8.08, 41.33], [1.5, 8.08, 41.33], [0.02, 2.42, 39.95], [0.02, 6.56, 39.95], [2.91, 4.24, 39.95], [2.91, 0.09, 39.95], [2.9, 6.17, 39.95], [2.9, 1.89, 39.95], [4.31, 8.09, 38.57], [1.5, 8.08, 38.57], [1.42, 3.94, 38.5], [4.39, 3.93, 38.5], [2.91, 6.57, 37.12], [2.91, 2.41, 37.12], [0.02, 0.09, 37.12], [0.02, 4.24, 37.12], [0.02, 2.03, 37.12], [0.01, 6.04, 37.12], [1.42, 3.94, 35.74], [4.39, 3.93, 35.74], [4.3, 8.08, 35.67], [1.5, 8.08, 35.67], [0.02, 2.42, 34.29], [0.02, 6.56, 34.29], [2.91, 4.24, 34.29], [2.91, 0.09, 34.29], [2.9, 6.17, 34.29], [2.9, 1.89, 34.29], [4.31, 8.09, 32.91], [1.5, 8.08, 32.91], [1.44, 3.95, 32.81], [4.44, 3.93, 32.88], [2.9, 6.57, 31.5], [2.73, 2.39, 31.47], [0.0, 0.05, 31.44], [5.74, 4.25, 31.45], [0.13, 2.02, 31.44], [5.72, 6.06, 31.48], [1.38, 4.05, 30.05], [4.34, 3.92, 30.15], [4.24, 8.15, 30.07], [1.48, 8.04, 29.96], [5.66, 2.19, 28.82], [5.52, 6.53, 28.52], [2.88, 4.24, 28.63], [2.84, 0.07, 28.59], [3.18, 6.22, 28.48], [2.63, 1.93, 28.58], [1.81, 8.06, 27.0], [4.46, 3.63, 27.4]], "largest_force_eV_per_A": 0.032}, "notes_on_the_results": {"warnings": ["The slab of Pb₂ZrTiO₆ carries a field, by which its levels are put 0.14 eV lower at the interface than in its middle. The values are less sure for that.", "Pb₂ZrTiO₆'s bare levels, and so the dipole, are those of its partly filled plane, and may be far from a real surface's. So may the line-up, where the crystals hardly bond.", "The joined cell has rearranged, moving an atom of O in LaLuO₃ by 2.9 Å, and another search could end elsewhere.", "Alone, the slab of Pb₂ZrTiO₆ has rearranged, moving an atom of O by 2.8 Å. Its bare levels are that slab's, and the work is measured against it.", "The joined cell is the search's own, and wasn't started again from the lower bare film, so it may not be the lowest. A lower one would have a higher work, and could have another line-up and dipole.", "The comparison with measurements had each search's own bare slabs and joined cell, so it doesn't test a work that is found this way.", "The comparison with measurements had no search of the whole zone, and took every spin–orbit shift from r²SCAN, so it doesn't test how the edges of LaLuO₃ and Pb₂ZrTiO₆ are found here."]}, "run_times": ["structure search with the learned potential PET-MAD and D3 (140 atoms): 492 s on 16 vCPUs (AMD EPYC).", "r²SCAN+rVV10 potentials and edges of a bulk crystal in our DFT code (20 atoms): 13 s on 16 vCPUs (AMD EPYC).", "HSE06 band edges of a bulk crystal in our DFT code (20 atoms): 108 s on 60 vCPUs (AMD EPYC).", "r²SCAN+rVV10 potentials and edges of a bulk crystal in our DFT code (10 atoms): 7 s on 16 vCPUs (AMD EPYC).", "HSE06 band edges of a bulk crystal in our DFT code (10 atoms): 39 s on 16 vCPUs (Intel Xeon).", "r²SCAN+rVV10 relaxation of a slab in our DFT code, 2 runs (70 to 140 atoms): 431 to 3,789 s each on 16 vCPUs (Intel Xeon).", "r²SCAN+rVV10 single point of a slab in our DFT code, 2 runs (70 to 140 atoms): 209 to 1,574 s each on 16 vCPUs (Intel Xeon).", "r²SCAN+rVV10 relaxation of a slab in our DFT code (70 atoms): 37 s on 16 vCPUs (AMD EPYC).", "r²SCAN+rVV10 single point of a slab in our DFT code (70 atoms): 53 s on 16 vCPUs (Intel Xeon).", "r²SCAN+rVV10 relaxation of the film that starts from the table's slab in our DFT code (70 atoms): 128 s on 16 vCPUs (Intel Xeon).", "r²SCAN+rVV10 single point of the film that starts from the table's slab in our DFT code (70 atoms): 189 s on 16 vCPUs (Intel Xeon).", "HSE06 band edges of LaLuO₃, at listed points and over the zone, in our DFT code (20 atoms): 20 s on 16 vCPUs (AMD EPYC).", "HSE06 band edges of Pb₂ZrTiO₆, at listed points and over the zone, in our DFT code (10 atoms): 21 s on 16 vCPUs (AMD EPYC).", "HSE06 band edges of Pb₂ZrTiO₆ over the zone, without and with spin–orbit coupling, each started from r²SCAN, in our DFT code (10 atoms): 351 s on 16 vCPUs (Intel Xeon)."]}